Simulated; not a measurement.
{"formula": "Zr6Zn23B", "space_group": "Fm-3m", "property": "plasma frequency and Fermi velocity", "method": {"name": "r²SCAN", "program": "The DFT code and BoltzTraP2 26.3.1", "known_error": "In our tests on 28 metals, its plasma frequencies missed the measured ones by 13% in the median and were mostly too high, most of all in the magnets Fe and FeSn, at 1.7 and 2.6 times the measured."}, "notes": ["BoltzTraP2 interpolated the bands from 120 irreducible k-points. The sums over the Fermi surface are at 300 K, without spin–orbit coupling. The plasma frequency is Drude's, unscreened. All electrons are taken to have one mean free path λ, which isn't calculated. Correlations that make electrons heavier are left out."], "values": {"plasma_frequency_eV": 2.27, "rms_fermi_velocity_1e5_m_per_s": 2.91, "resistivity_times_mean_free_path_1e-16_ohm_m2": 30.0}, "structure": {"cell": {"a": 12.184}, "sites": [["Zr", "24e", 0.3039, 0, 0], ["Zn", "4a", 0, 0, 0], ["Zn", "24d", 0, 0.25, 0.25], ["Zn", "32f", 0.1216, 0.1216, 0.1216], ["Zn", "32f", 0.331, 0.331, 0.331], ["B", "4b", 0.5, 0.5, 0.5]], "relaxed_in": "r²SCAN", "starting_structure": "a guess, made by putting other elements into another crystal's structure, and relaxing or resizing it with learned potentials"}, "ground_state": {"method": "r²SCAN", "program": "dft", "energy_above_hull_meV_per_atom": 0, "magnetic_order": "none"}, "notes_on_the_results": {"notes": ["On their own k-mesh, these sums have 0.35 states per eV and atom at the Fermi level."]}, "run_times": {"this_property": ["r²SCAN single point with band energies, 7 runs (30 atoms, 5×5×5 k-mesh): from 11 s (bands at 16 k-points) to 95 s (bands at 320 k-points) on 16 vCPUs, summing to 4.8 min.", "BoltzTraP2, band interpolation and Boltzmann transport, 4 runs (30 atoms, 6 bands): from 4 s (16 irreducible k-points) to 6 s (120 irreducible k-points) on 4 vCPUs (AMD EPYC), summing to 18 s.", "Together these used 78 vCPU-minutes."]}}